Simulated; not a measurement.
{"material": "P6₃/mmc BN(0001) on P6₃/mmc Zr₂N₂S(0001)", "family": "junctions of semiconductors and insulators", "design": {"substrate": "Zr2N2S", "film": "BN", "fit": 1}, "method": "One abrupt interface between two stoichiometric slabs in vacuum, at 0 K, with the film strained to the substrate. Indices are on the axes of each space group's standard setting. Each crystal was relaxed beforehand in r²SCAN+rVV10 in VASP. The learned potential PET-MAD ranked its faces and endings, and with D3 chose the arrangement, and but for magnetic metals and some other magnets set the film's thinning and inner displacements and each slab's far face, which DFT holds as they are. r²SCAN+rVV10 in our DFT code (PAW, 480 eV, dipole correction) relaxed up to 6 Å on each side of the interface, and the same atoms of each slab alone, for up to three pairs of endings. The values are those of the pair with the highest work of separation less the cost of its two cuts, which is the potential's less what the bare slabs gain in DFT. Band edges are those of the unstrained bulk crystals in HSE06, plus any spin–orbit shift from r²SCAN in VASP, lined up by the atoms' potentials in each slab's middle, and followed to the interface along any field there.", "check_against_measurements": {"summary": "The valence offsets were compared with published measurements on 103 pairs, whatever face was measured, and the conduction offsets on 40, many of them derived from measured gaps. They were 0.91 and 0.93 eV off (root mean square). Half of the valence offsets were within 0.38 eV, but 19 missed by over 1 eV, and the worst by 3.9 eV. Sorted afterwards, those with a face that is said to be made neutral by a partly filled plane, or with a warning of a field, did no better than predicting no change, and those with a gap of over 6 eV were about 1.2 eV off. The work and the dipole are unchecked. About a fifth of the library was added after this comparison: most of its magnets, ordered alloys and semimetals, every crystal of over 24 atoms, and those with Pr, Nd or a noble gas.", "properties": {"valence offset": {"bar": "missed, with a mean error in a change of 0.92 eV, against a bar of 0.35 and 1.76 for predicting no change", "least_change_taken_as_resolved": "0.95 eV"}, "conduction offset": {"bar": "missed, with a mean error in a change of 0.70 eV, against a bar of 0.35 and 1.42 for predicting no change", "least_change_taken_as_resolved": "0.95 eV"}}}, "warnings": ["Nothing tests how far the two crystals would react in time, or whether this interface could be grown. Other faces, endings or oxygen contents can give very different values."], "caution": "Some of these results are doubtful; see the notes after them.", "substrate": {"formula": "Zr2N2S", "space_group": "P6_3/mmc", "lattice_lengths_A": [3.612, 3.612, 12.842], "face": "(0001)", "cells_in_the_ending": 1, "outer_planes_before_relaxing": "N, Zr at 0.4 Å, S at 2.3 Å", "on_the_relaxed_bare_face": "each element's outermost atom lies at a depth of 0.0 Å for N, 0.5 Å for Zr and 2.4 Å for S", "hse06_gap_eV": 1.43, "r2scan_rvv10_gap_without_spin_orbit_coupling_eV": 0.88, "spin_orbit_coupling_included": true, "bare_ionisation_energy_eV": 5.73, "bare_electron_affinity_eV": 4.3}, "film": {"formula": "BN", "space_group": "P6_3/mmc", "lattice_lengths_A": [2.502, 2.502, 6.471], "face": "(0001)", "cells_in_the_ending": 1, "outer_planes_before_relaxing": "BN, BN at 3.2 Å", "on_the_relaxed_bare_face": "each element's outermost atom lies at a depth of 0.0 Å for B and 0.0 Å for N", "note": "The lattice lengths are the unstrained crystal's, and the bare levels the strained film's.", "hse06_gap_eV": 5.52, "r2scan_rvv10_gap_without_spin_orbit_coupling_eV": 4.72, "spin_orbit_coupling_included": false, "bare_ionisation_energy_eV": 6.12, "bare_electron_affinity_eV": 0.61}, "fit": "9 cells of BN(0001) on 4 of Zr₂N₂S(0001), with [1-210] along [11-20], in 45.2 Å² and 188 atoms; the film is strained by −3.8% and −3.8% in the plane and −2.0% along its normal", "values": {"valence_offset_eV": -0.44, "conduction_offset_eV": 3.64, "work_of_separation_J_per_m2": 0.68, "shortest_distance_across_A": 1.58, "interface_dipole_eV": -0.05, "alignment": "straddling (type I), with the lower conduction edge in Zr₂N₂S and the higher valence edge in Zr₂N₂S"}, "standard_errors": {}, "definitions": {"valence_offset_eV": "The film's valence edge less the substrate's.", "conduction_offset_eV": "The film's conduction edge less the substrate's.", "work_of_separation_J_per_m2": "The energy to part the interface into two relaxed slabs, with the film still strained.", "shortest_distance_across_A": "The shortest distance between an atom of the substrate and one of the film.", "interface_dipole_eV": "How far joining raises the film's levels against the substrate's, from where a common vacuum level puts them."}, "search": ["the learned potential PET-MAD, with D3's dispersion, relaxed 32 placings, and has a work of separation of 0.54 J/m² for this one", "Zr₂N₂S ends, before relaxing and in one cell of its face, in N, Zr at 0.4 Å, S at 2.3 Å", "BN ends, before relaxing and in one cell of its face, in BN, BN at 3.2 Å"], "other_endings": [], "bonding": "shortest distance across 1.58 Å (B–N, the film's atom first); contacts within 1.17 times their covalent radii and 0.7 Å of both atoms' shortest: B–N 2.2 per nm² at 1.58 Å, N–Zr 6.6 per nm² at 2.60 Å", "structure": {"cell_A": [[7.223, 0.0, 0.0], [-3.612, 6.256, 0.0], [0.0, 0.0, 56.0]], "symbols": "N Zr S Zr N N Zr S Zr N N Zr S Zr N N Zr S Zr N N Zr S Zr N N Zr S Zr N N Zr S Zr N N Zr S Zr N N Zr S Zr N N Zr S Zr N N Zr S Zr N N Zr S Zr N N Zr S Zr N N Zr S Zr N N Zr S Zr N N Zr S Zr N B N B N B N B N B N B N B N B N B N B N B N B N B N B N B N B N B N B N B N B N B N B N B N B N B N B N B N B N B N B N B N B N B N B N B N B N B N B N B N B N B N B N B N B N B N B N B N B N B N B N B N B N B N B N", "substrate_atoms": 80, "positions_from_the_learned_potential_A": [[1.81, 1.05, 6.56], [0.0, 2.09, 7.1], [0.0, 0.0, 8.97], [-0.0, 2.09, 10.87], [1.81, 1.04, 11.3], [0.0, 2.09, 13.04], [1.81, 1.04, 13.49], [0.0, 0.0, 15.38], [1.81, 1.04, 17.28], [0.0, 2.09, 17.72], [1.81, 1.04, 19.47], [0.0, 2.09, 19.91], [0.0, 0.0, 21.81], [0.0, 2.09, 23.7], [1.81, 1.04, 24.14], [-0.0, 2.09, 25.88], [1.81, 1.04, 26.31], [3.59, 6.24, 28.22], [1.8, 1.04, 29.98], [0.01, 2.08, 30.57], [0.0, 4.18, 6.56], [-1.8, 5.22, 7.1], [-1.81, 3.13, 8.97], [-1.81, 5.21, 10.87], [0.0, 4.17, 11.3], [-1.81, 5.21, 13.04], [0.0, 4.17, 13.49], [-1.81, 3.13, 15.38], [0.0, 4.17, 17.28], [-1.81, 5.21, 17.72], [0.0, 4.17, 19.47], [-1.81, 5.21, 19.91], [-1.81, 3.13, 21.81], [-1.81, 5.21, 23.7], [0.0, 4.17, 24.14], [-1.81, 5.21, 25.88], [0.0, 4.17, 26.31], [5.41, 3.12, 28.24], [-0.04, 4.15, 30.1], [-1.81, 5.23, 30.57], [5.42, 1.05, 6.56], [3.61, 2.09, 7.1], [3.61, 0.0, 8.97], [3.61, 2.09, 10.87], [5.42, 1.04, 11.3], [3.61, 2.09, 13.04], [5.42, 1.04, 13.49], [3.61, 0.0, 15.38], [5.42, 1.04, 17.28], [3.61, 2.09, 17.72], [5.42, 1.04, 19.47], [3.61, 2.09, 19.91], [3.61, 0.0, 21.81], [3.61, 2.09, 23.7], [5.42, 1.04, 24.14], [3.61, 2.09, 25.88], [5.42, 1.04, 26.31], [0.01, 6.24, 28.22], [5.42, 1.09, 30.1], [3.6, 2.08, 30.57], [3.61, 4.18, 6.56], [1.81, 5.22, 7.1], [1.81, 3.13, 8.97], [1.8, 5.21, 10.87], [3.61, 4.17, 11.3], [1.81, 5.21, 13.04], [3.61, 4.17, 13.49], [1.81, 3.13, 15.38], [3.61, 4.17, 17.28], [1.81, 5.21, 17.72], [3.61, 4.17, 19.47], [1.81, 5.21, 19.91], [1.81, 3.13, 21.81], [1.81, 5.21, 23.7], [3.61, 4.17, 24.14], [1.81, 5.21, 25.88], [3.61, 4.17, 26.31], [1.8, 3.14, 28.22], [3.65, 4.15, 30.1], [1.8, 5.21, 30.61], [-0.65, 2.44, 49.44], [6.57, 1.05, 49.43], [6.57, 1.03, 46.17], [-0.65, 2.42, 46.17], [-0.65, 2.43, 42.93], [6.57, 1.04, 42.93], [6.57, 1.04, 39.76], [-0.65, 2.43, 39.76], [-0.65, 2.45, 36.58], [6.57, 1.06, 36.54], [6.6, 1.06, 33.16], [-0.6, 2.43, 33.54], [0.55, 4.53, 49.44], [0.55, 3.14, 49.43], [0.55, 3.11, 46.17], [0.55, 4.5, 46.17], [0.55, 4.52, 42.93], [0.55, 3.13, 42.93], [0.55, 3.13, 39.76], [0.55, 4.52, 39.76], [0.55, 4.54, 36.48], [0.55, 3.15, 36.54], [0.58, 3.14, 33.17], [0.53, 4.48, 32.65], [5.36, 0.36, 49.44], [1.75, 5.22, 49.43], [1.76, 5.2, 46.17], [5.37, 0.33, 46.17], [5.37, 0.35, 42.93], [1.76, 5.21, 42.93], [1.76, 5.21, 39.76], [5.37, 0.35, 39.76], [5.37, 0.37, 36.47], [1.75, 5.23, 36.35], [1.8, 5.21, 32.17], [5.41, 0.43, 32.65], [1.75, 2.44, 49.44], [1.75, 1.05, 49.43], [1.76, 1.03, 46.17], [1.76, 2.42, 46.17], [1.76, 2.43, 42.93], [1.76, 1.04, 42.93], [1.76, 1.04, 39.76], [1.76, 2.43, 39.76], [1.75, 2.45, 36.52], [1.75, 1.06, 36.54], [1.8, 1.04, 33.41], [1.8, 2.46, 33.31], [2.96, 4.53, 49.44], [2.96, 3.14, 49.43], [2.96, 3.11, 46.17], [2.96, 4.5, 46.17], [2.96, 4.52, 42.93], [2.96, 3.13, 42.93], [2.96, 3.13, 39.76], [2.96, 4.52, 39.76], [2.96, 4.54, 36.46], [2.96, 3.15, 36.53], [3.03, 3.13, 33.16], [3.08, 4.48, 32.65], [0.55, 0.36, 49.44], [4.16, 5.22, 49.43], [4.16, 5.2, 46.17], [0.55, 0.33, 46.17], [0.55, 0.35, 42.93], [4.16, 5.21, 42.93], [4.16, 5.21, 39.76], [0.55, 0.35, 39.76], [0.55, 0.37, 36.53], [4.16, 5.23, 36.54], [4.21, 5.19, 33.16], [0.58, 0.34, 33.31], [4.16, 2.44, 49.44], [4.16, 1.05, 49.43], [4.16, 1.03, 46.17], [4.16, 2.42, 46.17], [4.16, 2.43, 42.93], [4.16, 1.04, 42.93], [4.16, 1.04, 39.76], [4.16, 2.43, 39.76], [4.16, 2.45, 36.57], [4.16, 1.06, 36.55], [4.23, 1.06, 33.16], [4.2, 2.43, 33.54], [-1.86, 4.53, 49.44], [5.36, 3.14, 49.43], [5.37, 3.11, 46.17], [-1.86, 4.5, 46.17], [-1.86, 4.52, 42.93], [5.37, 3.13, 42.93], [5.37, 3.13, 39.76], [-1.86, 4.52, 39.76], [-1.86, 4.54, 36.58], [5.37, 3.15, 36.63], [5.41, 3.13, 33.57], [-1.81, 4.53, 33.54], [2.96, 0.36, 49.44], [-0.65, 5.22, 49.43], [-0.65, 5.2, 46.17], [2.96, 0.33, 46.17], [2.96, 0.35, 42.93], [-0.65, 5.21, 42.93], [-0.65, 5.21, 39.76], [2.96, 0.35, 39.76], [2.96, 0.37, 36.54], [-0.65, 5.23, 36.56], [-0.61, 5.19, 33.16], [3.03, 0.34, 33.31]], "relaxed_positions_A": [[1.81, 1.05, 6.56], [0.0, 2.09, 7.1], [0.0, 0.0, 8.97], [-0.0, 2.09, 10.87], [1.81, 1.04, 11.3], [0.0, 2.09, 13.04], [1.81, 1.04, 13.49], [0.0, 0.0, 15.38], [1.81, 1.04, 17.28], [0.0, 2.09, 17.72], [1.81, 1.04, 19.47], [0.0, 2.09, 19.91], [0.0, 0.0, 21.81], [0.0, 2.09, 23.7], [1.81, 1.04, 24.14], [-0.0, 2.09, 25.89], [1.81, 1.04, 26.32], [3.6, 6.25, 28.22], [1.8, 1.04, 30.04], [0.01, 2.08, 30.56], [0.0, 4.18, 6.56], [-1.8, 5.22, 7.1], [-1.81, 3.13, 8.97], [-1.81, 5.21, 10.87], [0.0, 4.17, 11.3], [-1.81, 5.21, 13.04], [0.0, 4.17, 13.49], [-1.81, 3.13, 15.38], [0.0, 4.17, 17.28], [-1.81, 5.21, 17.72], [0.0, 4.17, 19.47], [-1.81, 5.21, 19.91], [-1.81, 3.13, 21.81], [-1.81, 5.21, 23.7], [0.0, 4.17, 24.14], [-1.81, 5.21, 25.89], [0.0, 4.17, 26.33], [5.42, 3.13, 28.24], [-0.04, 4.15, 30.13], [-1.81, 5.22, 30.56], [5.42, 1.05, 6.56], [3.61, 2.09, 7.1], [3.61, 0.0, 8.97], [3.61, 2.09, 10.87], [5.42, 1.04, 11.3], [3.61, 2.09, 13.04], [5.42, 1.04, 13.49], [3.61, 0.0, 15.38], [5.42, 1.04, 17.28], [3.61, 2.09, 17.72], [5.42, 1.04, 19.47], [3.61, 2.09, 19.91], [3.61, 0.0, 21.81], [3.61, 2.09, 23.7], [5.42, 1.04, 24.14], [3.61, 2.09, 25.89], [5.42, 1.04, 26.33], [0.01, 6.25, 28.22], [5.42, 1.08, 30.13], [3.6, 2.08, 30.56], [3.61, 4.18, 6.56], [1.81, 5.22, 7.1], [1.81, 3.13, 8.97], [1.8, 5.21, 10.87], [3.61, 4.17, 11.3], [1.81, 5.21, 13.04], [3.61, 4.17, 13.49], [1.81, 3.13, 15.38], [3.61, 4.17, 17.28], [1.81, 5.21, 17.72], [3.61, 4.17, 19.47], [1.81, 5.21, 19.91], [1.81, 3.13, 21.81], [1.81, 5.21, 23.7], [3.61, 4.17, 24.14], [1.81, 5.21, 25.88], [3.61, 4.17, 26.33], [1.8, 3.14, 28.22], [3.65, 4.15, 30.13], [1.8, 5.21, 30.61], [-0.65, 2.46, 49.49], [6.57, 1.07, 49.48], [6.57, 1.04, 46.22], [-0.65, 2.43, 46.22], [-0.65, 2.45, 42.97], [6.57, 1.06, 42.97], [6.57, 1.06, 39.8], [-0.65, 2.45, 39.8], [-0.65, 2.45, 36.6], [6.57, 1.06, 36.55], [6.6, 1.06, 33.14], [-0.6, 2.43, 33.5], [0.55, 4.54, 49.49], [0.55, 3.15, 49.48], [0.55, 3.13, 46.22], [0.55, 4.52, 46.22], [0.55, 4.53, 42.97], [0.55, 3.14, 42.97], [0.55, 3.14, 39.8], [0.55, 4.53, 39.8], [0.55, 4.54, 36.5], [0.55, 3.15, 36.56], [0.58, 3.13, 33.14], [0.53, 4.48, 32.65], [5.37, 0.37, 49.49], [1.75, 5.24, 49.48], [1.76, 5.21, 46.22], [5.37, 0.35, 46.22], [5.37, 0.36, 42.97], [1.76, 5.23, 42.97], [1.76, 5.23, 39.8], [5.37, 0.36, 39.8], [5.37, 0.36, 36.49], [1.76, 5.23, 36.36], [1.8, 5.21, 32.19], [5.41, 0.43, 32.65], [1.75, 2.46, 49.49], [1.75, 1.07, 49.48], [1.76, 1.04, 46.22], [1.76, 2.43, 46.22], [1.76, 2.45, 42.97], [1.76, 1.06, 42.97], [1.76, 1.06, 39.8], [1.76, 2.45, 39.8], [1.76, 2.45, 36.51], [1.76, 1.06, 36.47], [1.8, 1.04, 33.36], [1.8, 2.45, 33.24], [2.96, 4.54, 49.49], [2.96, 3.15, 49.48], [2.96, 3.13, 46.22], [2.96, 4.52, 46.22], [2.96, 4.53, 42.97], [2.96, 3.14, 42.97], [2.96, 3.14, 39.8], [2.96, 4.53, 39.8], [2.96, 4.54, 36.47], [2.96, 3.15, 36.54], [3.03, 3.13, 33.14], [3.08, 4.48, 32.65], [0.55, 0.37, 49.49], [4.16, 5.24, 49.48], [4.17, 5.21, 46.22], [0.55, 0.35, 46.22], [0.55, 0.36, 42.97], [4.16, 5.23, 42.97], [4.16, 5.23, 39.8], [0.55, 0.36, 39.8], [0.55, 0.36, 36.51], [4.16, 5.23, 36.54], [4.22, 5.19, 33.14], [0.58, 0.34, 33.24], [4.16, 2.46, 49.49], [4.16, 1.07, 49.48], [4.17, 1.04, 46.22], [4.17, 2.43, 46.22], [4.16, 2.45, 42.97], [4.16, 1.06, 42.97], [4.16, 1.06, 39.8], [4.16, 2.45, 39.8], [4.16, 2.45, 36.6], [4.17, 1.06, 36.57], [4.22, 1.06, 33.14], [4.2, 2.43, 33.5], [-1.86, 4.54, 49.49], [5.37, 3.15, 49.48], [5.37, 3.13, 46.22], [-1.85, 4.52, 46.22], [-1.86, 4.53, 42.97], [5.37, 3.14, 42.97], [5.37, 3.14, 39.8], [-1.86, 4.53, 39.8], [-1.86, 4.54, 36.6], [5.37, 3.14, 36.67], [5.41, 3.13, 33.53], [-1.81, 4.53, 33.5], [2.96, 0.37, 49.49], [-0.65, 5.24, 49.48], [-0.65, 5.21, 46.22], [2.96, 0.35, 46.22], [2.96, 0.36, 42.97], [-0.65, 5.23, 42.97], [-0.65, 5.23, 39.8], [2.96, 0.36, 39.8], [2.96, 0.36, 36.53], [-0.65, 5.23, 36.57], [-0.61, 5.19, 33.14], [3.02, 0.34, 33.25]], "largest_force_eV_per_A": 0.075}, "notes_on_the_results": {"warnings": ["In the slab of BN, the elements' potentials have shifted from the bulk's by amounts that differ by 0.37 eV, and their mean places its edges.", "The joined cell has rearranged, moving an atom of B in BN by 1.3 Å, and another search could end elsewhere."]}, "run_times": ["structure search with the learned potential PET-MAD and D3 (188 atoms): 721 s on 16 vCPUs (AMD EPYC).", "r²SCAN+rVV10 potentials and edges of a bulk crystal in our DFT code, 2 runs (4 to 10 atoms): 3 to 8 s each on 16 vCPUs (AMD EPYC).", "HSE06 band edges of a bulk crystal in our DFT code, 2 runs (4 to 10 atoms): 4 to 9 s each on 16 vCPUs (AMD EPYC).", "r²SCAN+rVV10 relaxation of a slab in our DFT code, 3 runs (80 to 188 atoms): 111 to 764 s each on 16 vCPUs (AMD EPYC, Intel Xeon).", "r²SCAN+rVV10 single point of a slab in our DFT code, 3 runs (80 to 188 atoms): 35 to 184 s each on 16 vCPUs (AMD EPYC)."]}